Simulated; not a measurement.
{"formula": "Ba3Rh2WO9", "space_group": "P6_3/mmc", "property": "orbital make-up of the electronic states", "method": {"name": "r²SCAN, with Löwdin's projections of the states", "program": "our DFT code", "known_error": "In our tests on 61 crystals, our DFT code and VASP agreed within 0.05 eV on a centre and 1 point on a share nine times in ten, but another choice of orbitals often changes a share by 10 to 60% of itself, and typically moves a centre by 0.1 eV, or by 0.3 for an early metal's d and 0.7 for a metal's p."}, "notes": ["Our DFT code projects the states on free atoms' orbitals, made orthogonal by Löwdin's method, and our own script averages over energy, so counts and shares are approximate.", "A shell's centre is the mean energy of the middle 80% of its filled states, over all its element's atoms, and its marks are the means around their 10% and 90% points. Its count includes its share of the bonds, so a formally empty shell has one too.", "What a shell has below the lowest energy that is counted, as in the 2s bands of N, O and F, is left out, so its count can be short.", "Energies are from the valence-band top, and states are counted down to −12 eV, or −17 for Ba 5p. A shell may have gaps between its marks, so its centre is a mean and needn't be a level. Weight in a distant band can pull a mark far out, and the centre too.", "The shares of the highest filled and the lowest empty state are means over any states that are degenerate with them. Those within 0.3 eV can differ, since a flatter band nearby can outweigh that state.", "The rest of the states lies in shells that aren't named, such as most elements' outer s, or in no orbital, as between the atoms. Most metals' empty p shells aren't projected on, so their neighbours' counts and shares take in part of that weight.", "The empty d shell of Ba is projected on for the shares, and not for the counts.", "The d shell of Ba is wide enough to take in part of the neighbours' states, so its weight in the filled states can be too high.", "These states are calculated without spin–orbit coupling, which would split Ba 5p and W 5d.", "The remaining notes are on the crystal's structure and ground state.", "In our tests on compounds of Rh, Ir, Pd, Pt or Au with oxygen or a halogen, the gap in r²SCAN was typically 30 to 50% narrower than HSE06's, which may itself be too wide."], "values": {"filled_shells": {"Ba 5p": {"electrons_per_atom": 5.9, "centre_eV": -12.11, "lower_mark_eV": -12.4, "upper_mark_eV": -10.7}, "Rh 4d": {"electrons_per_atom": 7.3, "centre_eV": -2.69, "lower_mark_eV": -6.0, "upper_mark_eV": -0.3}, "W 5d": {"electrons_per_atom": 3.1, "centre_eV": -5.88, "lower_mark_eV": -7.2, "upper_mark_eV": -2.9}, "O 2p": {"electrons_per_atom": 5.0, "centre_eV": -3.93, "lower_mark_eV": -6.4, "upper_mark_eV": -1.6}}, "shares_within_0.3_eV_of_the_valence_band_top_percent": {"Rh 4d": 61, "O 2p": 35, "Ba 5d": 2, "the rest": 2}, "shares_within_0.3_eV_of_the_conduction_band_bottom_percent": {"Rh 4d": 52, "O 2p": 25, "W 5d": 9, "Ba 5d": 4, "the rest": 10}, "shares_of_the_highest_filled_state_percent": {"Rh 4d": 55, "O 2p": 41, "Ba 5d": 1, "the rest": 2}, "shares_of_the_lowest_empty_state_percent": {"Rh 4d": 53, "O 2p": 23, "W 5d": 10, "Ba 5d": 6, "the rest": 9}}, "structure": {"cell": {"a": 5.728, "c": 14.348}, "sites": [["Ba", "2b", 0, 0, 0.25], ["Ba", "4f", "1/3", "2/3", 0.0986], ["Rh", "4f", "1/3", "2/3", 0.6563], ["W", "2a", 0, 0, 0], ["O", "6h", 0.5152, 0.0304, 0.25], ["O", "12k", 0.1586, 0.3172, 0.5766]], "relaxed_in": "r²SCAN", "starting_structure": "a guess, made by putting other elements into another crystal's structure, and relaxing or resizing it with learned potentials"}, "ground_state": {"method": "r²SCAN", "program": "our DFT code", "energy_above_hull_meV_per_atom": 0, "magnetic_order": "none"}, "notes_on_the_results": {"notes": ["The highest energy at which Ba 5p holds most of the states is −11.61 eV, and the next band begins 4.35 eV above that."]}, "run_times": {"this_property": ["Our DFT code, r²SCAN single point with density of states, 2 runs (30 atoms, 75 k-points, 484-point k-mesh for the density of states): 32 to 34 s each on 16 vCPUs (AMD EPYC).", "Of these, the runs added for the analysis of the shells (methods run: r²SCAN) used 9.1 vCPU-minutes.", "Of these, the runs added for the analysis of the band edges (methods run: r²SCAN) used 8.5 vCPU-minutes.", "A calculation may also rest on runs that weren't added for it."]}}